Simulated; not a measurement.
{"property": "nucleation of a metal on a surface: a small cluster, flat against heaped", "metal": "Ti", "atoms": 5, "substrate": "Rh(111)", "series": ["Ti clusters on Rh(111), by the number of atoms", "Clusters of 5 atoms on Rh(111), by the metal", "Clusters of 5 Ti atoms, by the substrate"], "slab": "The slab was cut from the bulk crystal, and its lowest 32 atoms are held. Its cell has 64 atoms.", "method": "Plane-wave PAW DFT, with a dipole correction, a 3×3 k-mesh and 0.15 eV of Gaussian smearing, from which the energies are extrapolated to none. PBEsol (cutoff 420 eV) chose the structures. r²SCAN+rVV10 (450 eV) and RPBE (420 eV) relaxed those again wherever they give a value, with no wider search. Each of these has its own lattice constant. In the DFT code each final energy had a search for lower electronic states with collinear spins, which doesn't try every magnetic order. There is no spin–orbit, zero-point or thermal term, and no vibrations were calculated. The free atom is in each method's lowest state, which needn't be the real atom's.", "search": "The learned potentials PET-MAD-S v1.6.0 and PET-OMat-S v1.0.0 (with D3) relaxed 216 random, grown and altered starts, and any that split or came within 4.3 Å of its periodic image was dropped. PBEsol at 420 eV on a 2×2 k-mesh shifted off Γ began to relax 8 of their low structures, and went on with 4, of which 3 had the full settings. A potential also chose some of the relaxations' steps, but every structure here ends on DFT's own forces (at most 0.06 eV/Å, or 0.08 in the other relaxed methods).", "definitions": "A cluster is heaped if an atom sits on top of others, or stands over 1.2 Å above one and clearly further from the slab, so an upright one counts. Any other is called flat, and can be tilted, puckered or even three-dimensional. Either may be a saddle. One under which a bond of the slab has parted counts apart, as reacted. Reactions, alloying and defects weren't searched for. But for their difference, the energies are of the lower of flat and heaped, and a positive binding is a gain.", "known_errors": "This method missed our own marks against measurements. In r²SCAN+rVV10, dimers' binding on metals had a median error of 47% (0.09 eV; always guessing the measured median gives 34%), too strong in 6 of 14, with the right sign in 10 of 11 changes over 0.1 eV. Lone atoms' binding, nearly all on metals, had a median error of 26% (0.53 eV; always guessing the measured median gives 15%), too strong in 21 of 26, with the right sign in 48 of 62 changes over 0.1 eV. Whether the flat cluster of six is the lower gave the observed wetting in 50 of 59 pairs, and wrongly said 'wets' in 9 and 'does not wet' in 0, while guessing that metals alone are wetted gets 50. No nitride, silica or passivated face was among these. A search of twice the effort from another seed, on 25 random pairs of this sort, ended over 0.1 eV lower for 8 of 129 structures and as much higher for 1 (by at most 1.2 eV, or 11% of that one's binding against free atoms). It found 6 forms that the first hadn't, and missed 3. With a denser mesh (and a metal one layer thicker) or a wider sheet, the binding per atom of 12 clusters of four against free atoms moved by at most 0.09 eV (2%). Heaped less flat moved by at most 0.11 eV (10% of its mean size), but for one case whose new search missed the lowest heap, by 2.0 eV.", "doubts": ["Some of these results are doubtful; see the notes after them."], "energies_eV": {"heaped less flat, for the whole cluster (positive if flat is lower)": {"PBEsol": 2.8, "r²SCAN+rVV10": 2.63, "RPBE": 2.39}, "binding per atom, against lone adatoms": {"PBEsol": -0.41, "r²SCAN+rVV10": -0.38, "RPBE": -0.35}, "binding of the last atom, against a lone adatom": {"PBEsol": -0.85, "r²SCAN+rVV10": -0.84}, "energy per atom over the bulk metal": {"PBEsol": -0.86, "r²SCAN+rVV10": -0.94, "RPBE": -0.75}, "binding per atom, against free atoms": {"PBEsol": 6.68, "r²SCAN+rVV10": 5.81, "RPBE": 5.56}, "binding against two clusters, of 3 and 2 atoms": {"PBEsol": -1.03, "r²SCAN+rVV10": -0.97, "RPBE": -0.96}}, "agreement_on_the_sign": {"heaped less flat, for the whole cluster (positive if flat is lower)": "all 3 methods agree", "binding per atom, against lone adatoms": "all 3 methods agree"}, "structures_in_PBEsol": {"surface_cell_ang": [[10.69, 0.0], [5.35, 9.26]], "flat": {"shape": "planar", "raised_atoms": 0, "distances_between_neighbours_ang": [3.06, 3.07, 3.09, 3.09, 3.19, 3.19, 3.23], "each_atom's_nearest_in_the_slab_ang": ["Rh 2.35, Rh 2.37, Rh 2.37", "Rh 2.16, Rh 2.41, Rh 2.45", "Rh 2.19, Rh 2.34", "Rh 2.19, Rh 2.35", "Rh 2.16, Rh 2.40, Rh 2.44"], "heights_over_the_clean_slab's_highest_atom_but_H_ang": [1.91, 1.8, 1.87, 1.87, 1.8], "largest_move_of_a_slab_atom_but_H_ang": 0.19, "bader_charge_e": 4.63, "atoms'_Hirshfeld_moments_muB": [0.0, 0.0, 0.0, 0.0, 0.0], "moment_of_the_cell_muB": 0.0, "work_function_eV": 3.07, "binding_within_the_cluster_lifted_off_and_frozen_eV": 8.89, "binding_of_that_frozen_cluster_to_the_slab_eV": 24.51, "distance_to_its_periodic_image_ang": 4.6, "atoms_from_its_middle_ang": ["Ti 0.00 0.97 0.06", "Ti -3.06 1.18 -0.05", "Ti -1.62 -1.66 0.02", "Ti 1.61 -1.66 0.02", "Ti 3.06 1.18 -0.05"], "nearest_slab_atoms_ang": ["Rh -4.06 1.87 -1.83", "Rh 4.08 1.87 -1.83", "Rh 1.35 -2.90 -1.77", "Rh -1.34 -2.90 -1.77", "Rh -2.72 -0.53 -1.71", "Rh 2.74 -0.54 -1.70", "Rh 0.01 -0.55 -1.72", "Rh -1.35 1.85 -1.68", "Rh 1.36 1.86 -1.67", "Rh -4.02 -2.84 -1.80", "Rh 4.04 -2.84 -1.81", "Rh -5.34 -0.51 -1.76"]}, "heaped": {"shape": "three-dimensional", "raised_atoms": 1, "distances_between_neighbours_ang": [2.49, 2.49, 2.97, 2.97, 3.01, 3.01, 3.03, 3.06, 3.47], "each_atom's_nearest_in_the_slab_ang": ["Rh 3.92", "Rh 2.35, Rh 2.47, Rh 2.48", "Rh 2.35, Rh 2.47, Rh 2.48", "Rh 2.37, Rh 2.37, Rh 2.38", "Rh 2.26, Rh 2.26"], "heights_over_the_clean_slab's_highest_atom_but_H_ang": [3.88, 1.91, 1.91, 1.89, 1.88], "largest_move_of_a_slab_atom_but_H_ang": 0.17, "bader_charge_e": 3.43, "atoms'_Hirshfeld_moments_muB": [1.6, 0.3, 0.3, 0.1, 0.0], "moment_of_the_cell_muB": 2.3, "work_function_eV": 3.38, "binding_within_the_cluster_lifted_off_and_frozen_eV": 12.19, "binding_of_that_frozen_cluster_to_the_slab_eV": 18.42, "distance_to_its_periodic_image_ang": 6.7, "atoms_from_its_middle_ang": ["Ti 0.00 -0.19 1.58", "Ti -1.51 0.04 -0.38", "Ti 1.51 0.04 -0.38", "Ti 0.00 -2.52 -0.41", "Ti 0.00 2.64 -0.41"], "nearest_slab_atoms_ang": ["Rh 1.41 2.99 -2.14", "Rh -1.41 2.99 -2.14", "Rh 2.74 0.66 -2.28", "Rh -2.74 0.67 -2.28", "Rh -1.38 -1.68 -2.15", "Rh 0.00 -4.05 -2.22", "Rh 1.38 -1.69 -2.15", "Rh 0.00 0.69 -2.23", "Rh 0.00 5.28 -2.25"]}}, "lone_adatom": {"binding_against_the_free_atom_eV": {"PBEsol": 7.09, "r²SCAN+rVV10": 6.2, "RPBE": 5.91}, "in_PBEsol": {"each_atom's_nearest_in_the_slab_ang": ["Rh 2.28, Rh 2.29, Rh 2.29"], "heights_over_the_clean_slab's_highest_atom_but_H_ang": [1.68], "largest_move_of_a_slab_atom_but_H_ang": 0.11, "bader_charge_e": 1.15, "atoms'_Hirshfeld_moments_muB": [0.0], "moment_of_the_cell_muB": 0.0, "work_function_eV": 4.36}}, "free_atom's_unpaired_electrons": {"PBEsol": 4.0, "r²SCAN+rVV10": 4.0, "RPBE": 3.7}, "bulk_metal_cohesive_energy_eV": {"PBEsol": 5.82, "r²SCAN+rVV10": 4.87, "RPBE": 4.81}, "clean_slab_in_PBEsol": {"work_function_eV": 5.29}, "other_runs": "Those of the lone adatom, the clean slab and the other references are in this pair's record of two atoms, and each smaller cluster's in its own.", "notes_on_the_results": {"doubts": ["With 5 Ti a learned potential gave a lower structure that came too near its periodic image, such as an endless chain, so a larger cell may hold a lower and longer shape.", "With 2 Ti a reacted structure lies lower in PBEsol, so the intact ones that the energies use are only metastable.", "The program questioned the state or energy of the flat cluster in r²SCAN+rVV10 (lower_energy_magnetic_state).", "The clean slab is magnetic in r²SCAN+rVV10, which may be an artefact, and the energies there include whatever of that magnetism the metal quenches."]}, "run_times": ["search for a cluster's structures on the learned potential PET-MAD-S v1.6.0 (69 atoms): 752 s on 8 vCPUs (AMD EPYC).", "search for a cluster's structures on the learned potential PET-OMat-S v1.0.0 (69 atoms): 601 s on 8 vCPUs (AMD EPYC).", "PBEsol points of a first look at a cluster (first steps chosen on PET-MAD-S v1.6.0, corrected to them), in the DFT code, 4 runs (69 atoms): 149 to 483 s each on 8 vCPUs (AMD EPYC, AMD EPYC 9755, Intel Xeon).", "PBEsol points of a first look at a cluster (first steps chosen on PET-OMat-S v1.0.0, corrected to them), in the DFT code, 4 runs (69 atoms): 205 to 525 s each on 8 vCPUs (AMD EPYC, AMD EPYC 9755, Intel Xeon).", "PBEsol points that relax a cluster, with the search for lower states (first steps chosen on PET-MAD-S v1.6.0, corrected to them), in the DFT code, 2 runs (69 atoms): 260 to 605 s each on 16 vCPUs (AMD EPYC).", "PBEsol points that relax a cluster, with the search for lower states (first steps chosen on PET-OMat-S v1.0.0, corrected to them), in the DFT code (69 atoms): 631 s on 16 vCPUs (AMD EPYC).", "r²SCAN+rVV10 points that relax a cluster, with the search for lower states (first steps chosen on PET-MAD-S v1.6.0, corrected to them), in the DFT code, 2 runs (69 atoms): 1,231 to 2,913 s each on 16 vCPUs (AMD EPYC, Intel Xeon).", "RPBE points that relax a cluster, with the search for lower states (first steps chosen on PET-MAD-S v1.6.0, corrected to them), in the DFT code, 2 runs (69 atoms): 519 to 1,305 s each on 16 vCPUs (AMD EPYC, Intel Xeon).", "PBEsol single points of a cluster lifted off its slab, with the search for lower states, in the DFT code, 2 runs (5 atoms): 110 to 129 s each on 8 vCPUs (AMD EPYC)."]}